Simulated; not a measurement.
{"subject": "Diffusion of As as an interstitial, or on a site beside an interstitial Si atom, at charge 0, along the Σ13 (510)[001] symmetric tilt boundary of Si (diamond)", "series": ["Interstitials diffusing along the Σ13 (510)[001] symmetric tilt boundary of Si (diamond), in which the moving element or its charge changes", "Diffusion of As as an interstitial, or on a site beside an interstitial Si atom, at charge 0, along grain boundaries of Si (diamond), in which the boundary changes"], "method": "Plane-wave PAW r²SCAN, at a cutoff of 390 eV, with no spin–orbit coupling, zero-point energy, tunnelling or entropy. The periodic cell has 232 sites and one defect, 10.9 Å from its images. Its size is fixed, as are the atoms at its second boundary, 15.7 Å away. The perfect crystal's cell has 216 sites, and meshes that are about as dense. A learned potential proposed the defect's forms and the hops between them, some of several atoms at once, within about 4.5 Å of the boundary. An optimiser of ours then relaxed on r²SCAN's forces the forms that might be lowest, and the forms and saddles of the lowest routes, aiming at 0.03 eV/Å, on 4 k-points and with a Gaussian smearing of 0.01 eV. Hops in which atoms pass from site to site in a ring round the cell were left out. Each relaxed hop was traced from end to end, in steps that move no atom by more than about 0.7 Å, so a short one may have no points but its ends and its top. No frequencies were calculated. Each energy is a single point on 4 k-points, with a search for lower electronic states, extrapolated from a smearing of 0.01 eV. In the hybrids that search is the program's lighter one. The other methods are such single points on r²SCAN's deciding structures, on 4 k-points, scaled to their own volume of Si: HSE06 (300 eV, lengths × 0.999), DD-PBE0 (300 eV, lengths × 1.0024) and PBEsol (300 eV, lengths × 0.9978). Lengths, charges and moments are r²SCAN's. DD-PBE0 is a dielectric-dependent hybrid, whose share of exact exchange, 0.085, is one over r²SCAN's electronic permittivity of the host. Levels are means over the k-points, counted from the perfect crystal's valence edge. One with little share near the defect is the host's. A route is a chain of hops that carries As on without end, at least partly along the named direction, and its migration barrier is its highest point over that defect's lowest form. A guest and its vacancy or extra atom travel together, within about half the cell's width, so routes on which they part are left out. Each migration barrier counts from the lowest state in its own cell, so where the boundary binds the mover it can have a higher one than the crystal and still carry more.", "known_errors": "In random cases with a gap, a second search, twice as hard and on another potential, changed the easiest direction's value by 0.14 eV on average (10% of the mean value), and by over 0.1 eV in 2 of 12, and the other direction's by 0.05 eV on average (3% of the mean value), and by over 0.1 eV in 1 of 10. In tests, mostly of metals' grain boundaries, a new search in a cell of about twice the area changed the easiest direction's value by 0.15 eV on average (8% of the mean value), and by over 0.1 eV in 7 of 12, and the other direction's by 0.13 eV on average (6% of the mean value), and by over 0.1 eV in 3 of 11. One ordered boundary or interface at 0 K isn't a real one, which is more disordered and has many routes.", "lab_check": "Too few measurements could be compared to pass or fail our migration barriers in semiconductors. The mean error of r²SCAN was 1.39 eV for 5 activation energies of guests in polycrystalline Si, two of them of one guest (51% of their size, with 4 of ours too low). A dopant's measured one includes the cost of forming the defect that carries it, which a migration barrier doesn't. Counted instead from the dopant on its site, as we did only afterwards, As's two values are 30 and 33% too low.", "clean_boundary": {"method": "r²SCAN", "crystal": "diamond", "sigma": 13, "disorientation_deg": 22.62, "energy_J_m2": 0.705, "excess_volume_A": 0.25, "work_of_separation_J_m2": 2.79, "roomiest_hole_radius_A": 2.68, "roomiest_hole_radius_in_the_bulk_A": 2.36, "repeat_in_coincidence_cells": 1, "found_by": "A search of 2,244 trials on interatomic potentials, ranked by the learned PET-MAD, varied the grains' slide, the boundary's number of atoms and its repeat, at the crystal's composition. r²SCAN relaxed the lowest candidates, and this is the lowest of those that ended soundly, or the simplest that ties with it. Another form lies within 3% of its energy.", "parted_faces": "That work of separation is to the faces that its cut leaves. "}, "gap_of_the_perfect_crystal_eV": {"r²SCAN": 0.77, "HSE06": 1.13, "DD-PBE0": 0.99, "PBEsol": 0.47}, "doubts": ["Some of these results are doubtful; see the notes after them."], "in_the_perfect_crystal": [{"defect": "As as an interstitial, or on a site beside an interstitial Si atom", "searched": {"PET-MAD": {"starts": 104, "forms": 10, "paths": 164}, "r²SCAN": {"forms": 3, "paths": 5, "further_tops_looked_at": 27}}, "forms": [{"form": "A", "As": {"neighbours_A": {"Si": [2.27, 2.27]}, "next_atom_beyond_those_A": 2.71, "Voronoi_volume_A3": 19.9, "from_the_nearest_Si_site_A": 1.5, "moment_muB": 0.35}, "host_atoms_well_off_their_sites": 1, "levels": {"r²SCAN": {"highest_filled": {"eV": 0.02, "share_near_the_defect": 0.5}, "lowest_empty": {"eV": 0.56, "share_near_the_defect": 0.47}, "cell_moment_muB": 1.0}, "HSE06": {"highest_filled": {"eV": 0.11, "share_near_the_defect": 0.54}, "lowest_empty": {"eV": 0.93, "share_near_the_defect": 0.47}, "cell_moment_muB": 1.0}}, "over_the_lowest_form_eV": {"r²SCAN": 0.0}}], "main_hops": [{"hop": 1, "between_forms": ["A", "A"], "atoms_that_move_A": [["As", 1.95]], "As_at_the_top": {"neighbours_A": {"Si": [2.27, 2.27, 2.57, 2.57, 2.92, 2.92]}, "next_atom_beyond_those_A": 3.41, "Voronoi_volume_A3": 19.5, "moment_muB": 0.19}, "levels": {"r²SCAN": {"highest_filled": {"eV": 0.12, "share_near_the_defect": 0.54}, "lowest_empty": {"eV": 0.46, "share_near_the_defect": 0.53}, "cell_moment_muB": 1.0}}, "top_over_its_two_ends_eV": {"r²SCAN": [0.05, 0.05]}, "top_over_the_lowest_form_eV": {"r²SCAN": 0.05}}, {"hop": 2, "between_forms": ["A", "A"], "atoms_that_move_A": [["Si", 1.37], ["As", 0.98]], "As_at_the_top": {"neighbours_A": {"Si": [2.23, 2.33, 2.33]}, "next_atom_beyond_those_A": 2.94, "Voronoi_volume_A3": 19.4, "moment_muB": 0.03}, "levels": {"r²SCAN": {"highest_filled": {"eV": 0.37, "share_near_the_defect": 0.54}, "lowest_empty": {"eV": 0.91, "share_near_the_defect": 0.17}, "cell_moment_muB": 1.0}, "HSE06": {"highest_filled": {"eV": 0.51, "share_near_the_defect": 0.56}, "lowest_empty": {"eV": 1.27, "share_near_the_defect": 0.18}, "cell_moment_muB": 1.0}}, "top_over_its_two_ends_eV": {"r²SCAN": [0.16, 0.16]}, "top_over_the_lowest_form_eV": {"r²SCAN": 0.16}}], "lowest_route_in_any_direction": {"hops_in_a_repeat": 6, "repeat_A": 3.85, "highest_hop": 2, "migration_barrier_eV": {"r²SCAN": 0.16, "HSE06": 0.18, "DD-PBE0": 0.21, "PBEsol": 0.24}}}], "at_the_boundary": [{"defect": "As as an interstitial, or on a site beside an interstitial Si atom", "searched": {"PET-MAD": {"starts": 267, "forms": 144, "paths": 815}, "r²SCAN": {"forms": 13, "paths": 10, "further_tops_looked_at": 18}}, "forms": [{"form": "A", "As": {"height_A": 0.61, "neighbours_A": {"Si": [2.29, 2.34]}, "next_atom_beyond_those_A": 2.88, "Voronoi_volume_A3": 21.8, "from_the_nearest_Si_site_A": 1.84, "moment_muB": 0.42}, "levels": {"r²SCAN": {"highest_filled": {"eV": -0.29, "share_near_the_defect": 0.3}, "lowest_empty": {"eV": 0.31, "share_near_the_defect": 0.46}, "cell_moment_muB": 1.0}, "HSE06": {"highest_filled": {"eV": -0.27, "share_near_the_defect": 0.34}, "lowest_empty": {"eV": 0.65, "share_near_the_defect": 0.47}, "cell_moment_muB": 1.0}}, "over_the_lowest_form_eV": {"r²SCAN": 0.0}}, {"form": "B", "As": {"height_A": 0.09, "neighbours_A": {"Si": [2.29, 2.31]}, "next_atom_beyond_those_A": 2.82, "Voronoi_volume_A3": 21.8, "from_the_nearest_Si_site_A": 1.57, "moment_muB": 0.39}, "host_atoms_well_off_their_sites": 1, "levels": {"r²SCAN": {"highest_filled": {"eV": -0.1, "share_near_the_defect": 0.47}, "lowest_empty": {"eV": 0.48, "share_near_the_defect": 0.46}, "cell_moment_muB": 1.0}}, "over_the_lowest_form_eV": {"r²SCAN": 0.06}}, {"form": "C", "As": {"height_A": 0.1, "neighbours_A": {"Si": [2.28, 2.33]}, "next_atom_beyond_those_A": 2.76, "Voronoi_volume_A3": 21.1, "from_the_nearest_Si_site_A": 1.69, "moment_muB": 0.34}, "host_atoms_well_off_their_sites": 1, "levels": {"r²SCAN": {"highest_filled": {"eV": -0.04, "share_near_the_defect": 0.37}, "lowest_empty": {"eV": 0.41, "share_near_the_defect": 0.4}, "cell_moment_muB": 1.0}}, "over_the_lowest_form_eV": {"r²SCAN": 0.33}}, {"form": "D", "As": {"height_A": 1.44, "neighbours_A": {"Si": [2.31, 2.33]}, "next_atom_beyond_those_A": 2.93, "Voronoi_volume_A3": 21.6, "from_the_nearest_Si_site_A": 1.7, "moment_muB": 0.41}, "host_atoms_well_off_their_sites": 1, "levels": {"r²SCAN": {"highest_filled": {"eV": -0.02, "share_near_the_defect": 0.51}, "lowest_empty": {"eV": 0.6, "share_near_the_defect": 0.49}, "cell_moment_muB": 1.0}}, "over_the_lowest_form_eV": {"r²SCAN": 0.51}}, {"form": "E", "As": {"height_A": 1.56, "neighbours_A": {"Si": [2.28, 2.3]}, "next_atom_beyond_those_A": 2.78, "Voronoi_volume_A3": 21.8, "from_the_nearest_Si_site_A": 1.79, "moment_muB": 0.33}, "levels": {"r²SCAN": {"highest_filled": {"eV": 0.24, "share_near_the_defect": 0.5}, "lowest_empty": {"eV": 0.7, "share_near_the_defect": 0.45}, "cell_moment_muB": 1.0}}, "over_the_lowest_form_eV": {"r²SCAN": 0.86}}], "main_hops": [{"hop": 1, "between_forms": ["C", "E"], "atoms_that_move_A": [["As", 3.03]], "As_at_the_top": {"height_A": 1.34, "neighbours_A": {"Si": [2.35, 2.37, 2.51, 2.77]}, "next_atom_beyond_those_A": 3.16, "Voronoi_volume_A3": 21.1, "moment_muB": 0.09}, "levels": {"r²SCAN": {"highest_filled": {"eV": 0.59, "share_near_the_defect": 0.53}, "lowest_empty": {"eV": 0.94, "share_near_the_defect": 0.23}, "cell_moment_muB": 1.0}, "HSE06": {"highest_filled": {"eV": 0.75, "share_near_the_defect": 0.56}, "lowest_empty": {"eV": 1.3, "share_near_the_defect": 0.23}, "cell_moment_muB": 1.0}}, "top_over_its_two_ends_eV": {"r²SCAN": [0.95, 0.42]}, "top_over_the_lowest_form_eV": {"r²SCAN": 1.28}}, {"hop": 2, "between_forms": ["D", "B"], "atoms_that_move_A": [["As", 1.69], ["Si", 0.85], ["Si", 0.81]], "As_at_the_top": {"height_A": 0.69, "neighbours_A": {"Si": [2.41, 2.45, 2.54, 2.72, 2.74, 2.8, 2.99]}, "next_atom_beyond_those_A": 3.25, "Voronoi_volume_A3": 18.7, "moment_muB": 0.18}, "levels": {"r²SCAN": {"highest_filled": {"eV": 0.55, "share_near_the_defect": 0.49}, "lowest_empty": {"eV": 0.79, "share_near_the_defect": 0.44}, "cell_moment_muB": 1.0}, "HSE06": {"highest_filled": {"eV": 0.71, "share_near_the_defect": 0.52}, "lowest_empty": {"eV": 1.15, "share_near_the_defect": 0.44}, "cell_moment_muB": 1.0}}, "top_over_its_two_ends_eV": {"r²SCAN": [0.97, 1.41]}, "top_over_the_lowest_form_eV": {"r²SCAN": 1.47}}], "lowest_route_along_[001]": {"hops_in_a_repeat": 7, "repeat_A": {"[001]": 5.44, "[1-50]": 0.0}, "highest_hop": 1, "migration_barrier_eV": {"r²SCAN": 1.28, "HSE06": 1.36, "DD-PBE0": 1.24, "PBEsol": 1.13}}, "lowest_route_along_[1-50]": {"hops_in_a_repeat": 12, "repeat_A": {"[001]": 0.0, "[1-50]": 13.88}, "highest_hop": 2, "migration_barrier_eV": {"r²SCAN": 1.47, "HSE06": 1.54, "DD-PBE0": 1.36, "PBEsol": 1.04}}}], "result": {"in the perfect crystal": {"migration_barrier_eV": {"r²SCAN": 0.16, "HSE06": 0.18, "DD-PBE0": 0.21, "PBEsol": 0.24}}, "along [001]": {"migration_barrier_eV": {"r²SCAN": 1.28, "HSE06": 1.36, "DD-PBE0": 1.24, "PBEsol": 1.13}}, "along [1-50]": {"migration_barrier_eV": {"r²SCAN": 1.47, "HSE06": 1.54, "DD-PBE0": 1.36, "PBEsol": 1.04}}, "segregation_energy_eV_negative_if_bound": {"r²SCAN": -2.24, "HSE06": -2.25, "DD-PBE0": -2.09, "PBEsol": -1.89}, "easiest_top_over_the_lowest_state_in_the_perfect_crystal_eV": {"r²SCAN": -0.96, "HSE06": -0.9, "DD-PBE0": -0.86, "PBEsol": -0.84}, "easiest_direction_less_the_perfect_crystal_eV": {"r²SCAN": 1.12, "HSE06": 1.18, "DD-PBE0": 1.03, "PBEsol": 0.8}, "agreement": "The methods agree on the sign. In r²SCAN, HSE06, DD-PBE0 and PBEsol the migration barrier is higher along the boundary. They span 0.38 eV, or 32% of the largest.", "with_the_segregation_energy_counted": {"about": "That difference plus the segregation energy is the change in the activation energy of the flux that this defect carries, while it's dilute and in equilibrium with the perfect crystal. A strongly bound one soon fills its sites, and then gains less. Another defect may carry more.", "easiest_direction_less_the_perfect_crystal_eV": {"r²SCAN": -1.12, "HSE06": -1.08, "DD-PBE0": -1.06, "PBEsol": -1.08}, "agreement": "The methods agree on the sign. In r²SCAN, HSE06, DD-PBE0 and PBEsol that flux has a lower activation energy along the boundary. They span 0.06 eV, or 5% of the largest."}, "log10_rates": {"about": "The common logarithm of (kT/h) exp(−E/kT), per second, with that migration barrier as E. The prefactor is assumed, and entropies and correlation are left out, so it may be off by a few powers of ten. It's for a defect that is already there.", "at_400_C": {"easiest direction": {"r²SCAN": 3.6, "HSE06": 3.0, "DD-PBE0": 3.9, "PBEsol": 5.4, "spread": 2.4}, "perfect crystal": {"r²SCAN": 11.9, "HSE06": 11.8, "DD-PBE0": 11.6, "PBEsol": 11.4, "spread": 0.5}}, "at_1000_C": {"easiest direction": {"r²SCAN": 8.4, "HSE06": 8.0, "DD-PBE0": 8.5, "PBEsol": 9.3, "spread": 1.3}, "perfect crystal": {"r²SCAN": 12.8, "HSE06": 12.7, "DD-PBE0": 12.6, "PBEsol": 12.5, "spread": 0.3}}}}, "structures": {"of": "As as an interstitial, or on a site beside an interstitial Si atom, at the boundary, relaxed in r²SCAN", "cell_A": [[10.8885, 0.0, 0.0], [5.4442, 13.8801, 0.0], [0.0, 0.0, 31.4618]], "boundary_at_z_A": 15.73, "symbols": "Si Si Si Si Si Si Si Si Si Si Si Si Si Si Si Si Si Si Si Si Si Si Si Si Si Si Si Si Si Si Si Si Si Si Si Si Si Si Si Si Si Si Si Si Si Si Si Si Si Si Si Si Si Si Si Si Si Si Si Si Si Si Si Si Si Si Si Si Si Si Si Si Si Si Si Si Si Si Si Si Si Si Si Si Si Si Si Si Si Si Si Si Si Si Si Si Si Si Si Si Si Si Si Si Si Si Si Si Si Si Si Si Si Si Si Si Si Si Si Si Si Si Si Si Si Si Si Si Si Si Si Si Si Si Si Si Si Si Si Si Si Si Si Si Si Si Si Si Si Si Si Si Si Si Si Si Si Si Si Si Si Si Si Si Si Si Si Si Si Si Si Si Si Si Si Si Si Si Si Si Si Si Si Si Si Si Si Si Si Si Si Si Si Si Si Si Si Si Si Si Si Si Si Si Si Si Si Si Si Si Si Si Si Si Si Si Si Si Si Si Si Si Si Si Si Si Si Si Si Si Si Si As", "lowest_form_A": [[5.05, 6.43, 0.22], [0.36, 10.15, 0.28], [4.03, 8.54, 0.52], [3.3, 4.96, 0.94], [0.46, 2.3, 1.01], [1.53, 6.3, 1.74], [2.56, 12.92, 1.99], [0.16, 5.98, 29.47], [1.19, 13.24, 29.72], [2.26, 9.24, 30.45], [4.87, 11.9, 30.52], [4.14, 1.6, 30.94], [2.37, 3.21, 31.18], [3.12, 13.37, 31.24], [10.49, 6.43, 0.22], [5.8, 10.15, 0.28], [9.47, 8.54, 0.52], [8.74, 4.96, 0.94], [5.91, 2.3, 1.01], [6.97, 6.3, 1.74], [8.01, 12.92, 1.99], [5.6, 5.98, 29.47], [6.64, 13.24, 29.72], [7.7, 9.24, 30.45], [10.32, 11.9, 30.52], [9.58, 1.6, 30.94], [7.81, 3.21, 31.18], [8.56, 13.37, 31.24], [0.87, 11.19, 2.31], [4.56, 3.7, 2.41], [2.97, 8.02, 2.61], [1.59, 1.04, 2.75], [4.44, 12.28, 3.31], [0.38, 5.3, 3.49], [1.8, 9.67, 3.83], [3.08, 2.56, 3.84], [4.39, 6.98, 4.29], [0.27, 0.04, 4.41], [3.18, 11.17, 4.97], [1.8, 4.21, 4.96], [0.36, 8.56, 5.36], [4.4, 1.59, 5.53], [1.73, 12.8, 5.94], [3.11, 5.89, 5.95], [0.4, 3.17, 6.53], [4.52, 10.13, 6.56], [1.72, 7.49, 6.99], [3.08, 0.48, 7.09], [4.46, 4.83, 7.55], [0.41, 11.74, 7.6], [3.13, 9.04, 8.1], [1.74, 2.08, 8.14], [0.36, 6.44, 8.6], [4.44, 13.32, 8.72], [1.81, 10.67, 9.16], [3.1, 3.73, 9.14], [0.4, 1.02, 9.75], [4.46, 8.0, 9.76], [1.7, 5.33, 10.16], [3.1, 12.23, 10.36], [4.53, 2.68, 10.69], [0.48, 9.6, 10.76], [3.02, 6.86, 11.29], [1.68, 13.83, 11.42], [0.37, 4.38, 11.86], [4.52, 11.14, 11.91], [3.12, 1.6, 12.2], [1.72, 8.48, 12.45], [4.56, 5.82, 12.72], [0.25, 12.79, 13.1], [1.87, 3.22, 13.26], [3.6, 9.58, 13.42], [5.3, 7.85, 13.7], [4.26, 0.63, 13.98], [3.61, 4.43, 14.36], [0.62, 2.02, 14.79], [1.3, 12.27, 15.2], [3.04, 10.63, 15.45], [2.33, 0.53, 15.51], [0.1, 7.62, 16.11], [5.2, 3.67, 16.0], [0.98, 5.52, 16.6], [2.03, 8.95, 16.73], [4.9, 11.63, 16.75], [3.8, 7.56, 17.44], [2.84, 0.99, 17.73], [4.52, 2.73, 18.03], [0.83, 10.25, 18.2], [2.36, 5.92, 18.49], [3.8, 12.87, 18.5], [0.96, 1.62, 19.05], [4.99, 8.58, 19.21], [3.59, 4.24, 19.58], [2.34, 11.35, 19.62], [0.99, 6.97, 20.14], [5.14, 13.85, 20.15], [2.24, 2.71, 20.72], [3.62, 9.68, 20.73], [5.04, 5.33, 21.12], [1.02, 12.32, 21.3], [3.69, 1.09, 21.69], [2.31, 8.03, 21.77], [5.06, 10.71, 22.3], [0.91, 3.77, 22.32], [3.7, 6.41, 22.76], [2.36, 13.42, 22.85], [0.96, 9.08, 23.35], [5.03, 2.13, 23.35], [2.31, 4.84, 23.87], [3.7, 11.8, 23.9], [5.09, 7.45, 24.37], [1.0, 0.57, 24.46], [3.64, 3.21, 24.9], [2.34, 10.16, 24.92], [5.06, 12.85, 25.5], [0.98, 5.89, 25.52], [3.76, 8.56, 25.94], [2.35, 1.65, 26.1], [0.93, 11.18, 26.5], [4.98, 4.25, 26.49], [2.45, 7.0, 27.05], [3.77, 0.06, 27.18], [5.1, 9.52, 27.62], [0.91, 2.74, 27.63], [2.35, 12.25, 27.98], [3.72, 5.35, 28.15], [1.13, 7.99, 28.72], [5.2, 1.09, 28.85], [3.61, 10.64, 29.05], [1.85, 4.26, 29.15], [6.32, 11.19, 2.31], [10.0, 3.69, 2.41], [8.41, 8.02, 2.61], [7.03, 1.04, 2.75], [9.88, 12.28, 3.32], [5.82, 5.3, 3.49], [7.25, 9.67, 3.83], [8.52, 2.56, 3.84], [9.83, 6.98, 4.29], [5.72, 0.04, 4.41], [8.62, 11.17, 4.98], [7.23, 4.21, 4.97], [5.81, 8.57, 5.36], [9.85, 1.59, 5.53], [7.17, 12.8, 5.94], [8.55, 5.89, 5.95], [5.82, 3.18, 6.56], [9.96, 10.12, 6.56], [7.16, 7.49, 6.98], [8.52, 0.48, 7.09], [9.95, 4.83, 7.51], [5.85, 11.76, 7.6], [8.57, 9.03, 8.11], [7.19, 2.08, 8.14], [5.81, 6.44, 8.6], [9.89, 13.3, 8.7], [7.24, 10.67, 9.15], [8.62, 3.72, 9.08], [5.84, 1.01, 9.74], [9.91, 8.0, 9.77], [7.25, 5.33, 10.06], [8.55, 12.21, 10.34], [9.98, 2.71, 10.73], [5.9, 9.63, 10.75], [8.47, 6.88, 11.3], [7.13, 13.8, 11.41], [5.96, 4.31, 11.68], [9.98, 11.13, 11.89], [8.58, 1.62, 12.22], [7.18, 8.53, 12.4], [9.78, 5.9, 12.98], [5.71, 12.8, 13.11], [7.3, 3.23, 13.27], [9.02, 9.63, 13.42], [10.71, 7.91, 13.79], [9.75, 0.65, 13.98], [8.61, 4.66, 14.68], [6.08, 1.93, 14.76], [6.72, 12.3, 15.22], [8.49, 10.69, 15.45], [7.82, 0.48, 15.49], [5.79, 7.46, 15.95], [10.45, 3.72, 16.02], [6.87, 5.37, 16.25], [7.45, 9.01, 16.7], [10.39, 11.62, 16.75], [9.16, 7.74, 17.6], [8.26, 0.98, 17.73], [9.95, 2.69, 18.05], [6.22, 10.25, 18.17], [7.87, 5.89, 18.37], [9.26, 12.86, 18.49], [6.39, 1.63, 19.06], [10.46, 8.65, 19.29], [9.06, 4.24, 19.57], [7.77, 11.34, 19.59], [6.44, 6.92, 20.04], [10.58, 13.85, 20.16], [7.68, 2.73, 20.71], [9.06, 9.71, 20.77], [10.48, 5.33, 21.14], [6.46, 12.31, 21.28], [9.14, 1.1, 21.68], [7.75, 8.0, 21.71], [10.49, 10.73, 22.34], [6.34, 3.77, 22.31], [9.14, 6.41, 22.76], [7.8, 13.41, 22.85], [6.41, 9.06, 23.31], [10.47, 2.13, 23.35], [7.74, 4.84, 23.86], [9.14, 11.81, 23.92], [10.52, 7.45, 24.37], [6.44, 0.58, 24.47], [9.08, 3.21, 24.9], [7.79, 10.14, 24.9], [10.5, 12.86, 25.51], [6.43, 5.89, 25.53], [9.2, 8.55, 25.94], [7.8, 1.65, 26.1], [6.38, 11.17, 26.48], [10.43, 4.25, 26.48], [7.89, 7.0, 27.06], [9.22, 0.06, 27.17], [10.54, 9.52, 27.62], [6.36, 2.74, 27.63], [7.79, 12.25, 27.97], [9.17, 5.35, 28.15], [6.57, 7.99, 28.72], [10.64, 1.08, 28.85], [9.06, 10.64, 29.05], [7.3, 4.26, 29.15], [2.6, 6.34, 15.12]], "top_of_the_easiest_route_A": [[5.05, 6.43, 0.22], [0.36, 10.15, 0.28], [4.03, 8.54, 0.52], [3.3, 4.96, 0.94], [0.46, 2.3, 1.01], [1.53, 6.3, 1.74], [2.56, 12.92, 1.99], [0.16, 5.98, 29.47], [1.19, 13.24, 29.72], [2.26, 9.24, 30.45], [4.87, 11.9, 30.52], [4.14, 1.6, 30.94], [2.37, 3.21, 31.18], [3.12, 13.37, 31.24], [10.49, 6.43, 0.22], [5.8, 10.15, 0.28], [9.47, 8.54, 0.52], [8.74, 4.96, 0.94], [5.91, 2.3, 1.01], [6.97, 6.3, 1.74], [8.01, 12.92, 1.99], [5.6, 5.98, 29.47], [6.64, 13.24, 29.72], [7.7, 9.24, 30.45], [10.32, 11.9, 30.52], [9.58, 1.6, 30.94], [7.81, 3.21, 31.18], [8.56, 13.37, 31.24], [0.87, 11.2, 2.31], [4.55, 3.7, 2.41], [2.96, 8.03, 2.61], [1.58, 1.04, 2.75], [4.43, 12.29, 3.32], [0.37, 5.31, 3.49], [1.79, 9.68, 3.83], [3.06, 2.58, 3.85], [4.38, 6.99, 4.3], [0.26, 0.06, 4.41], [3.16, 11.19, 4.98], [1.77, 4.23, 4.98], [0.35, 8.59, 5.37], [4.38, 1.61, 5.54], [1.7, 12.82, 5.95], [3.08, 5.91, 5.96], [0.35, 3.2, 6.56], [4.51, 10.14, 6.56], [1.7, 7.51, 7.0], [3.04, 0.5, 7.1], [4.44, 4.86, 7.57], [0.36, 11.79, 7.6], [3.11, 9.07, 8.11], [1.71, 2.12, 8.15], [0.33, 6.47, 8.61], [4.44, 13.34, 8.68], [1.77, 10.7, 9.13], [3.08, 3.76, 9.15], [0.36, 1.05, 9.75], [4.46, 8.04, 9.78], [1.67, 5.37, 10.16], [3.08, 12.26, 10.28], [4.47, 2.72, 10.75], [0.45, 9.66, 10.74], [2.99, 6.91, 11.28], [1.7, 13.86, 11.35], [0.36, 4.37, 11.84], [4.45, 11.17, 11.87], [3.08, 1.63, 12.26], [1.74, 8.55, 12.38], [4.28, 5.94, 12.97], [0.37, 12.82, 13.04], [1.85, 3.29, 13.3], [3.59, 9.63, 13.41], [5.29, 7.93, 13.73], [4.45, 0.66, 13.86], [3.18, 4.68, 14.72], [0.49, 2.07, 14.68], [1.35, 12.32, 15.19], [3.01, 10.61, 15.45], [0.37, 7.43, 15.96], [5.07, 3.76, 16.0], [1.41, 5.33, 16.27], [2.12, 8.86, 16.69], [4.79, 11.43, 16.87], [3.92, 7.56, 17.47], [2.85, 0.93, 17.76], [4.56, 2.67, 18.02], [1.0, 10.15, 18.24], [2.49, 5.84, 18.36], [3.8, 12.82, 18.54], [1.0, 1.59, 19.09], [5.08, 8.55, 19.23], [3.65, 4.19, 19.57], [2.42, 11.28, 19.69], [1.07, 6.88, 20.04], [5.18, 13.81, 20.16], [2.28, 2.7, 20.74], [3.72, 9.63, 20.77], [5.09, 5.28, 21.11], [1.03, 12.28, 21.31], [3.74, 1.06, 21.69], [2.37, 7.96, 21.71], [5.12, 10.68, 22.34], [0.94, 3.74, 22.32], [3.75, 6.37, 22.75], [2.39, 13.38, 22.85], [1.01, 9.03, 23.31], [5.07, 2.1, 23.35], [2.34, 4.82, 23.87], [3.73, 11.77, 23.9], [5.12, 7.42, 24.36], [1.02, 0.55, 24.46], [3.66, 3.18, 24.9], [2.37, 10.12, 24.9], [5.08, 12.83, 25.5], [1.01, 5.87, 25.52], [3.78, 8.53, 25.93], [2.37, 1.63, 26.1], [0.96, 11.16, 26.48], [5.0, 4.23, 26.48], [2.46, 6.99, 27.05], [3.79, 0.04, 27.17], [5.11, 9.51, 27.62], [0.93, 2.73, 27.63], [2.35, 12.24, 27.97], [3.73, 5.34, 28.14], [1.14, 7.98, 28.72], [5.2, 1.08, 28.85], [3.62, 10.63, 29.05], [1.86, 4.25, 29.15], [6.31, 11.2, 2.31], [9.99, 3.7, 2.41], [8.4, 8.03, 2.61], [7.03, 1.04, 2.75], [9.88, 12.28, 3.32], [5.81, 5.31, 3.49], [7.23, 9.68, 3.83], [8.5, 2.58, 3.84], [9.82, 7.0, 4.29], [5.7, 0.06, 4.41], [8.61, 11.18, 4.97], [7.21, 4.23, 4.98], [5.79, 8.58, 5.36], [9.83, 1.61, 5.53], [7.16, 12.82, 5.93], [8.53, 5.92, 5.95], [5.8, 3.21, 6.56], [9.94, 10.14, 6.56], [7.14, 7.51, 7.0], [8.49, 0.51, 7.1], [9.88, 4.87, 7.54], [5.85, 11.78, 7.59], [8.55, 9.07, 8.12], [7.15, 2.12, 8.15], [5.78, 6.47, 8.62], [9.84, 13.34, 8.73], [7.23, 10.71, 9.17], [8.51, 3.79, 9.13], [5.79, 1.06, 9.74], [9.88, 8.02, 9.78], [7.1, 5.37, 10.19], [8.5, 12.26, 10.4], [9.94, 2.76, 10.69], [5.91, 9.68, 10.78], [8.43, 6.9, 11.31], [7.05, 13.85, 11.46], [5.73, 4.42, 11.86], [9.98, 11.16, 11.91], [8.42, 1.79, 12.12], [7.2, 8.56, 12.44], [9.77, 5.88, 12.95], [5.38, 12.98, 13.03], [7.24, 3.36, 13.29], [9.16, 9.54, 13.43], [10.81, 7.83, 13.71], [9.54, 0.85, 13.87], [8.64, 4.7, 14.71], [6.06, 2.04, 14.76], [6.01, 12.57, 15.26], [8.95, 10.5, 15.56], [7.77, 0.57, 15.49], [5.84, 7.48, 15.94], [10.5, 3.75, 16.02], [6.86, 5.37, 16.25], [7.6, 8.94, 16.68], [10.62, 11.56, 16.85], [9.35, 7.58, 17.49], [8.32, 0.96, 17.72], [10.02, 2.67, 18.05], [6.35, 10.17, 18.18], [7.92, 5.85, 18.35], [9.32, 12.8, 18.48], [6.44, 1.6, 19.04], [10.53, 8.57, 19.24], [9.1, 4.2, 19.57], [7.84, 11.3, 19.6], [6.51, 6.88, 20.04], [10.62, 13.82, 20.15], [7.72, 2.69, 20.71], [9.12, 9.64, 20.73], [10.54, 5.29, 21.11], [6.51, 12.27, 21.28], [9.17, 1.06, 21.69], [7.8, 7.97, 21.71], [10.52, 10.68, 22.32], [6.39, 3.74, 22.31], [9.2, 6.38, 22.75], [7.84, 13.38, 22.85], [6.47, 9.02, 23.32], [10.5, 2.1, 23.35], [7.78, 4.82, 23.86], [9.17, 11.77, 23.91], [10.56, 7.43, 24.36], [6.47, 0.55, 24.47], [9.11, 3.19, 24.9], [7.82, 10.12, 24.92], [10.52, 12.83, 25.51], [6.46, 5.86, 25.52], [9.23, 8.53, 25.94], [7.82, 1.63, 26.1], [6.4, 11.16, 26.48], [10.45, 4.24, 26.48], [7.91, 6.99, 27.05], [9.24, 0.04, 27.17], [10.56, 9.51, 27.62], [6.38, 2.73, 27.63], [7.8, 12.24, 27.98], [9.18, 5.34, 28.14], [6.58, 7.98, 28.71], [10.65, 1.08, 28.85], [9.06, 10.63, 29.05], [7.3, 4.25, 29.15], [1.94, 0.51, 15.68], [2.76, -1.48, 14.39]]}, "notes_on_the_results": {"doubts": ["For As as an interstitial, or on a site beside an interstitial Si atom, at the boundary: in PBEsol, its highest point along [001] has a filled level above the crystal's conduction edge, so the defect's own charge there may not be the cell's.", "For As as an interstitial, or on a site beside an interstitial Si atom, at the boundary: in PBEsol, its highest point along [1-50] has a filled level above the crystal's conduction edge, so the defect's own charge there may not be the cell's."]}, "run_times": ["search for forms and paths on the learned potential PET-MAD (233 atoms): 10,741 s on 16 vCPUs (AMD EPYC).", "r²SCAN relaxations of forms, paths and saddles in the DFT code, 48 runs (217 to 233 atoms): 93 to 9,229 s each on 16 vCPUs (AMD EPYC, Intel Xeon).", "search for forms and paths on the learned potential PET-MAD, 17 runs (217 to 233 atoms): 7 to 12,451 s each on 8 vCPUs (AMD EPYC, Intel Xeon).", "r²SCAN single point, with a search for lower electronic states, in the DFT code, 7 runs (217 to 233 atoms): 26 to 37 s each on one H100.", "r²SCAN single point, with a search for lower electronic states, in the DFT code, 2 runs (216 to 233 atoms): 206 to 1,188 s each on 16 vCPUs (AMD EPYC, Intel Xeon).", "HSE06 stresses of the perfect crystal, for its lattice, in the DFT code (2 atoms): 7 s on 16 vCPUs (AMD EPYC).", "HSE06 single point, with a search for lower electronic states, in the DFT code, 5 runs (216 to 233 atoms): 27 to 49 s each on one H100.", "r²SCAN electronic permittivity of the perfect crystal (2 atoms): 3 s on 16 vCPUs (AMD EPYC).", "DD-PBE0 stresses of the perfect crystal, for its lattice, in the DFT code (2 atoms): 12 s on 16 vCPUs (AMD EPYC).", "DD-PBE0 single point, with a search for lower electronic states, in the DFT code, 2 runs (233 atoms): 871 to 2,685 s each on 32 vCPUs (Intel Xeon).", "DD-PBE0 single point, with a search for lower electronic states, in the DFT code, 2 runs (217 to 233 atoms): 32 to 45 s each on one H100.", "PBEsol stresses of the perfect crystal, for its lattice, in the DFT code (2 atoms): 3 s on 16 vCPUs (AMD EPYC).", "PBEsol single point, with a search for lower electronic states, in the DFT code, 7 runs (216 to 233 atoms): 182 to 1,858 s each on 8 vCPUs (AMD EPYC, Intel Xeon).", "r²SCAN single point, with a search for lower electronic states, in the DFT code, 3 runs (217 to 232 atoms): 18 to 27 s each on one H200.", "DD-PBE0 single point, with a search for lower electronic states, in the DFT code, 3 runs (216 to 232 atoms): 28 to 32 s each on one H200.", "r²SCAN band edges of the perfect crystal (2 atoms): 3 s on 16 vCPUs (AMD EPYC).", "HSE06 band edges of the perfect crystal (2 atoms): 5 s on 16 vCPUs (AMD EPYC).", "DD-PBE0 band edges of the perfect crystal (2 atoms): 5 s on 16 vCPUs (AMD EPYC).", "PBEsol band edges of the perfect crystal (2 atoms): 3 s on 16 vCPUs (AMD EPYC).", "HSE06 single point, with a search for lower electronic states, in the DFT code, 2 runs (217 atoms): 26 to 30 s each on one H200."]}